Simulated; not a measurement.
{"material": "amorphous Si₅₆Al₂₅Y₁₉ oxynitride with 24% N", "family": "silicate, aluminate and oxynitride glasses", "design": {"Al": 25, "Mg": 0, "Sr": 0, "La": 0, "Y": 19, "Sc": 0, "Ta": 0, "Ti": 0, "nitrogen": 24}, "nominal_atomic_percent": {"Si": 21.63, "Al": 9.65, "Y": 7.34, "O": 46.65, "N": 14.73}, "method": "One small cell of this glass, which a learned potential quenched from the melt. r²SCAN in the DFT code relaxed the atoms without spin, in a cell whose volume the potential had set, and HSE06 was run on the result. A gap lies between a cell's highest filled and lowest empty levels at Γ, so tail and defect states count. The formation energy is from the elements' crystals and O₂ and N₂ molecules, with no correction. The quench is many orders of magnitude faster than any real melt's, and the glass has no hydrogen or pores, so a deposited film may be denser or lighter. This composition may crystallise, unmix or lose nitrogen when it is really melted.", "check_against_measurements": "None of these values has been checked against measurements.", "atoms_in_the_cell": {"Al": 8, "N": 12, "O": 39, "Si": 18, "Y": 6}, "shows_crystalline_order": false, "formation_energy_ev_per_atom": -2.653, "r2scan_gap_ev": 3.791, "hse06_gap_ev": 4.733, "relaxation": {"converged": true, "steps": 6, "energy_change_ev": -0.11, "largest_force_left_ev_per_angstrom": 0.045}, "structure_from_the_learned_potential": {"cubic_cell_side_angstrom": 10.197, "positions_angstrom": {"Al": [[2.034, 2.989, 4.408], [3.051, 3.223, 7.812], [9.707, 3.249, 8.721], [7.321, 2.255, 4.82], [6.863, 0.052, 2.946], [5.643, 6.555, 9.902], [6.2, 3.323, 0.838], [1.31, 8.253, 0.321]], "N": [[8.333, 3.9, 4.559], [6.999, 8.981, 5.896], [1.947, 1.775, 8.487], [6.067, 9.612, 9.067], [8.199, 1.04, 3.754], [8.294, 10.113, 9.962], [4.972, 7.221, 8.303], [3.059, 5.12, 7.69], [2.369, 2.603, 6.139], [6.593, 2.376, 9.489], [0.446, 2.577, 3.49], [5.889, 3.226, 4.01]], "O": [[4.001, 3.166, 9.339], [7.2, 8.538, 2.841], [8.516, 8.214, 8.022], [0.727, 0.055, 4.037], [5.661, 4.546, 7.483], [7.438, 3.782, 1.911], [5.425, 0.007, 4.191], [6.514, 1.488, 6.173], [4.539, 6.315, 5.767], [3.085, 1.127, 0.624], [4.583, 3.168, 1.657], [2.111, 8.496, 5.033], [3.288, 9.454, 8.908], [8.2, 4.128, 8.234], [0.719, 4.74, 4.764], [3.335, 1.852, 3.553], [9.64, 5.123, 2.502], [4.56, 6.665, 1.029], [10.035, 0.469, 1.811], [4.157, 7.816, 3.393], [7.218, 7.405, 10.153], [10.138, 7.48, 1.027], [9.99, 2.625, 7.095], [7.914, 6.577, 5.973], [0.931, 9.928, 9.872], [6.211, 4.848, 9.942], [0.858, 6.402, 6.881], [0.861, 0.172, 6.639], [2.091, 3.588, 1.039], [1.785, 6.891, 9.468], [9.742, 2.161, 10.026], [6.267, 0.797, 1.406], [6.793, 5.859, 3.268], [3.29, 4.236, 3.92], [0.574, 4.698, 8.874], [9.674, 8.426, 5.593], [2.303, 6.26, 2.518], [2.646, 8.604, 1.471], [4.63, 9.69, 6.729]], "Si": [[4.363, 3.128, 3.375], [8.285, 8.111, 6.395], [1.618, 5.857, 8.193], [7.573, 8.744, 9.232], [6.628, 3.867, 8.626], [5.925, 0.024, 5.826], [9.74, 0.628, 0.255], [1.197, 1.74, 6.97], [9.82, 1.101, 3.301], [4.578, 5.842, 7.325], [4.716, 8.956, 8.217], [3.474, 7.257, 2.026], [3.336, 2.771, 0.539], [9.836, 4.034, 3.708], [6.72, 0.758, 10.011], [2.411, 0.515, 9.445], [7.076, 4.282, 3.412], [0.776, 9.331, 5.401]], "Y": [[2.46, 6.225, 4.895], [0.99, 5.341, 0.998], [3.142, 9.859, 3.446], [8.268, 6.972, 1.904], [9.317, 5.032, 6.409], [6.05, 7.45, 4.542]]}}, "structure_relaxed_by_dft": {"cubic_cell_side_angstrom": 10.197, "positions_angstrom": {"Al": [[2.053, 2.942, 4.387], [3.044, 3.214, 7.782], [9.705, 3.215, 8.69], [7.314, 2.281, 4.853], [6.893, 0.078, 2.966], [5.656, 6.544, 9.917], [6.241, 3.243, 0.868], [1.333, 8.237, 0.295]], "N": [[8.321, 3.919, 4.568], [6.988, 8.991, 5.924], [1.936, 1.793, 8.49], [6.076, 9.59, 9.087], [8.202, 1.064, 3.799], [8.308, 10.09, 9.957], [4.967, 7.205, 8.312], [3.043, 5.112, 7.63], [2.355, 2.596, 6.127], [6.586, 2.358, 9.483], [0.436, 2.612, 3.505], [5.889, 3.22, 3.99]], "O": [[3.994, 3.194, 9.302], [7.227, 8.567, 2.85], [8.511, 8.171, 8.021], [0.745, 0.09, 4.042], [5.682, 4.566, 7.477], [7.465, 3.769, 1.919], [5.422, 10.168, 4.209], [6.477, 1.511, 6.189], [4.531, 6.327, 5.765], [3.133, 1.142, 0.578], [4.589, 3.162, 1.641], [2.093, 8.493, 5.04], [3.284, 9.437, 8.927], [8.188, 4.111, 8.233], [0.676, 4.814, 4.781], [3.353, 1.826, 3.545], [9.632, 5.149, 2.512], [4.553, 6.678, 1.024], [9.979, 0.482, 1.825], [4.127, 7.795, 3.405], [7.232, 7.39, 10.17], [10.16, 7.477, 1.008], [9.978, 2.597, 7.073], [7.933, 6.604, 5.924], [0.947, 9.931, 9.895], [6.208, 4.821, 9.961], [0.853, 6.428, 6.892], [0.854, 0.162, 6.639], [2.092, 3.569, 1.021], [1.811, 6.853, 9.471], [9.725, 2.159, 10.025], [6.342, 0.857, 1.408], [6.804, 5.875, 3.245], [3.283, 4.215, 3.914], [0.559, 4.687, 8.844], [9.651, 8.459, 5.562], [2.293, 6.238, 2.495], [2.645, 8.588, 1.481], [4.623, 9.711, 6.76]], "Si": [[4.364, 3.118, 3.365], [8.281, 8.13, 6.393], [1.614, 5.846, 8.184], [7.584, 8.72, 9.234], [6.613, 3.859, 8.639], [5.92, 0.037, 5.851], [9.74, 0.625, 0.258], [1.193, 1.726, 6.966], [9.809, 1.134, 3.318], [4.57, 5.838, 7.315], [4.722, 8.944, 8.231], [3.466, 7.241, 2.029], [3.347, 2.786, 0.512], [9.828, 4.072, 3.732], [6.738, 0.743, 9.997], [2.413, 0.526, 9.43], [7.075, 4.295, 3.406], [0.76, 9.347, 5.393]], "Y": [[2.454, 6.212, 4.905], [0.966, 5.315, 0.996], [3.145, 9.828, 3.481], [8.287, 7.009, 1.929], [9.306, 5.063, 6.433], [6.057, 7.47, 4.534]]}}, "run_times": ["a learned potential's quench at 7 K/ps in LAMMPS, 4 melts to a run, 4 runs (399 to 401 atoms): 3,061 to 3,170 s each on 4 vCPUs (Intel Xeon).", "a learned potential's quench of 6 small cells in LAMMPS (80 atoms): 251 s on 4 vCPUs (AMD EPYC).", "r²SCAN relaxation, 6 runs (80 to 83 atoms): 24 to 38 s each on 16 vCPUs (AMD EPYC, Intel Xeon).", "r²SCAN single point, 6 runs (80 to 83 atoms): 5 to 42 s each on 16 vCPUs (AMD EPYC, Intel Xeon).", "HSE06 single point, 6 runs (80 to 83 atoms): 13 to 46 s each on 16 vCPUs (AMD EPYC, Intel Xeon)."]}